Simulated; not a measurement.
{"reaction": "IrF6 + SiCl3 → IrF5 + SiCl3F", "what": "Abstraction in the gas: SiCl3 takes F from Ir.", "about": "One reaction of two uncharged molecules in the gas. The first is a precursor for atomic layer or chemical vapour deposition, a fragment of one or the product of its earlier exchanges, and the other a co-reactant, etchant, by-product or radical that it may meet. Such reactions run where doses overlap, and are only analogues of those on a surface. The reaction was listed by rule, so the same pair may react faster in another way, and its molecules may never have been made. Each is taken as a monomer, though some, such as BH3 and many of Al's, dimerise. Formulas show which atoms are joined, and no multiple bonds.", "method": {"program": "PySCF 2.15.1, in Gaussian basis sets with density fitting. Elements beyond Kr have scalar-relativistic core potentials, and lighter ones no relativity.", "search": "The learned potential OrbMol-v2 searched each molecule's shapes, conformers and spins. It sought the path from random guesses with the bonds half made, and by drawing the free molecules together, and followed each saddle down on both sides. Isomers of one complex are taken to interconvert freely.", "structures": "The lowest few forms of each molecule and the lowest path's saddles were relaxed in ωB97X-D3(BJ), in def2-TZVP with def2-SVP on C and H. So were that path's intermediates, and the reactants' complex and the deepest one where the potential binds them by over 34 kJ/mol, in one whole spin. That functional also gave the harmonic vibrations (by finite differences), the dipoles, the Mayer bond orders and the Hirshfeld charges, whose free atoms are spherical, spin-restricted Hartree–Fock ones.", "energies": "Single points on those structures in def2-TZVPD, with no counterpoise correction. ωB97M-V is the main method, and each molecule has the spin that is lowest in it. Open shells are unrestricted, and so is a singlet saddle, pair's complex or molecule with a partly filled d shell, where ωB97X-D3(BJ) finds that lower. Those states were tested for stability only in that functional, from which the others start. The d⁰ molecules of Cr, Ru and Os were tested too, unless a doubt says otherwise, but are taken as open shells only where all four functionals prefer that by 8 kJ/mol or more, since exact exchange favours it. Other singlet molecules are restricted and untested. r²SCAN has no exact exchange, and usually puts barriers too low. Spin–orbit coupling is left out, but for the levels of free O, OH and halogen atoms, which are from separate first-order PBE0 runs in our DFT code.", "CCSD(T)": "On restricted Hartree–Fock orbitals with a frozen core, in def2-TZVPP, plus MP2's change on going to def2-QZVPP. It isn't extrapolated to a complete basis. Transition metals' outer s and p shells, and the d shells of Ga to Br and In to I, are correlated in these valence bases with no counterpoise correction, which overbinds their saddles and complexes (by up to 26 kJ/mol, or 39%, in a few tests in MP2).", "thermal_terms": "Ideal gases at 1 bar, of rigid rotors with unscaled harmonic vibrations, each in one conformer. The entropy of modes under about 100 cm⁻¹ is damped by Grimme's formula. All the methods share these terms.", "rates": "Transition-state theory from the free reactants over each saddle, with Eckart's tunnelling. That is in series with their meeting, as hard spheres 5 Å across, and with the products' parting, by detailed balance with such a meeting (or for a single product, with its falling apart at kT/h). They're forward rates, in the limit of high pressure, with any complex in a steady state. An error of 10 kJ/mol changes one eightfold at 300 °C. The shared entropies' error can be tenfold too, and isn't in the spread."}, "known_errors": ["Against measurements on small molecules, ωB97M-V missed three of our five marks. Its reaction enthalpies are off by 7 kJ/mol on average (8%) in 27 cases with no transition metal, which passed, and by 20 (24%) in 14 with one, which missed. Its 16 rates of abstraction are off threefold on average, which passed. Its 12 other rates are off twentyfold, and their changes between like cases by 106%, which missed. The worst are its only two of transition metals: Ti(NMe2)4 with NH3 is ten million times too slow, for no known reason, and Fe(CO)4 with H2, which changes spin, 20,000 times too fast. Its 20 activation energies are off by 7 kJ/mol (42%), which missed. In that order CCSD(T), which lacks that Ti case, is off by 6%, 16%, elevenfold, eightfold and 21%. Four more cases have no calculated rate. Nearly all the rates are of silanes and germanes, and none is of Mo, W, Ru, Rh or Ir, nor of an exchange between centres, a silylation, an addition to an oxo or a transfer of O.", "In 47 random cases with a rate, most of them small, a separate search from other random starts gave one over ten times higher in 1 (2%), by 300,000 times, and over ten times lower in 2.", "DFT refines only the potential's lowest saddle for a stage, unless that fails. "], "molecules": {"IrF6": {"spin": "quartet", "reacting_bonds": ["Ir–F 1.83 Å, order 0.96"], "charges_e": ["Ir +0.87"], "dipole_D": 0.0, "symmetry_number": 24}, "SiCl3": {"spin": "doublet", "dipole_D": 0.59, "symmetry_number": 3}, "IrF5": {"spin": "triplet", "other_spins_over_it_kJ_mol": {"singlet, as one determinant that mixes spins (⟨S²⟩ is 1.00 in ωB97M-V), so the pure spin's gap can be twice this": {"ωB97M-V": 28.3, "PW6B95-D3(BJ)": 25.5, "PBE0-D3(BJ)": 26.7, "r²SCAN-D4": 27.1}, "quintet": {"ωB97M-V": 29.1, "PW6B95-D3(BJ)": 26.9, "PBE0-D3(BJ)": 15.9, "r²SCAN-D4": -8.6}}, "charges_e": ["Ir +0.84"], "dipole_D": 1.39, "symmetry_number": 2}, "SiCl3F": {"spin": "singlet", "reacting_bonds": ["Si–F 1.58 Å, order 1.18"], "charges_e": ["Si +0.42"], "dipole_D": 0.54, "symmetry_number": 3}}, "reaction_enthalpy_at_298_K_kJ_mol": {"ωB97M-V": -345.1, "PW6B95-D3(BJ)": -313.4, "PBE0-D3(BJ)": -290.2, "r²SCAN-D4": -239.5, "CCSD(T)": -334.0, "range": "105.6 kJ/mol, 35% of their mean size", "signs": "agree"}, "of_which_zero_point_kJ_mol": -0.6, "reaction_entropy_at_298_K_J_mol_K": 25.9, "ωB97M-V_reaction_free_energy_at_1_bar_kJ_mol": {"100 °C": -354.6, "200 °C": -356.8, "300 °C": -358.9, "400 °C": -361.0}, "paths": [{"whole_spin": "triplet", "tries": 72, "path": "The lowest found. A lower one may exist.", "stages": [{"no_barrier": "On the potential the free reactants can fall together into the products' complex with no barrier. ωB97X-D3(BJ) single points at 18 places on that approach, from -228 to -414 kJ/mol over those molecules in their lowest spins, show none over 4 kJ/mol, though one between two of them wouldn't show, and that functional and basis tend to bind more than ωB97M-V does."}], "lowest_complexes_found": [{"what": "the products' complex", "enthalpy_over_the_free_reactants_at_298_K_kJ_mol": {"ωB97M-V": -442.9, "PW6B95-D3(BJ)": -410.2, "PBE0-D3(BJ)": -387.3, "r²SCAN-D4": -343.6, "range": "99.3 kJ/mol, 25% of their mean size", "signs": "agree"}, "entropy_at_298_K_J_mol_K": -148.7, "parting": ["Ir–F 3.87 Å, order 0.00"], "forming": ["Si–F 1.56 Å, order 1.25"], "other_bonds_between_the_two": ["Ir–Cl 2.41 Å, order 0.45"], "charge_on_the_first_reactants_atoms_e": -0.46, "spin_on_them": 1.99}]}], "rates": {"no_saddle": "The methods enter only by the reaction's free energy, so their agreement says nothing of the rate's error.", "°C": [100, 200, 300, 400], "log10_rate_constant_cm3_per_molecule_and_s": {"hard spheres": [-9.6, -9.6, -9.5, -9.5]}, "ωB97M-V_log10_chance_per_collision": [0.0, 0.0, 0.0, 0.0], "ωB97M-V_limited_at_300_°C_by": "the reactants' meeting, so this is only a ceiling, and the need to line up can make the real rate far lower"}, "doubts": ["An open 5d shell has strong spin–orbit coupling, which is left out, and can move these energies by tens of kJ/mol.", "Some of these results are doubtful; see the notes after them."], "notes_on_the_results": {"doubts": ["IrF5 is lower as a quintet in r²SCAN-D4 (9 kJ/mol), but every method's values are for the triplet."]}, "run_times": ["search over shapes, conformers and spins, with the learned potential OrbMol-v2, 4 runs (4 to 7 atoms): 13 to 40 s each on 4 vCPUs (AMD EPYC, Intel Xeon).", "ωB97X-D3(BJ) relaxations and vibrations, and single points in four functionals, in PySCF, 2 runs (6 to 7 atoms): 3,245 to 4,866 s each on 16 vCPUs (AMD EPYC).", "ωB97X-D3(BJ) relaxations and vibrations, and single points in four functionals, in PySCF (4 atoms): 217 s on 4 vCPUs (AMD EPYC).", "ωB97X-D3(BJ) relaxations and vibrations, and single points in four functionals, in PySCF (5 atoms): 98 s on 8 vCPUs (AMD EPYC).", "search for a reaction's path, with the learned potential OrbMol-v2 (11 atoms): 246 s on 16 vCPUs (AMD EPYC).", "ωB97X-D3(BJ) single points along a path, in PySCF (11 atoms): 3,544 s on 16 vCPUs (AMD EPYC).", "ωB97X-D3(BJ) relaxation of a complex, its vibrations, and single points in four functionals, in PySCF (11 atoms): 2,523 s on 16 vCPUs (AMD EPYC).", "CCSD(T) in a triple-zeta basis, and MP2 in that and a quadruple-zeta one, in PySCF, 2 runs (6 to 7 atoms): 2,091 to 3,029 s each on 16 vCPUs (AMD EPYC).", "CCSD(T) in a triple-zeta basis, and MP2 in that and a quadruple-zeta one, in PySCF, 2 runs (4 to 5 atoms): 212 to 302 s each on 8 vCPUs (AMD EPYC)."]}